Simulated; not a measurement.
{"formula": "Fr2TaF7", "space_group": "C2/c", "property": "relaxed structure and formation energy", "method": {"name": "r²SCAN", "program": "dft", "known_error": "On oxides and halides in our tests, it missed measured formation enthalpies by 0.07 eV per atom and volumes by 1% on average."}, "notes": ["A learned potential took the relaxation's first steps, and DFT finished it. No distortion of lower symmetry was looked for, except any that an order of spins or orbitals brings, so the crystal may be unstable against one.", "The values with spin–orbit coupling rest on a further run, with no atom moved. All the others leave it out.", "The hull is built from a list of measured and predicted phases of these elements, in the same method. Most of those were relaxed by a learned potential and then loosely by DFT, which in a few left the potential's cell as it was.", "A label such as F1 counts that element's sites, in the structure's order.", "The formation energy is relative to bcc Fr (a calculated form, as the solid has never been made), bcc Ta and F₂ molecules.", "Our list of phases has no other structure of this formula, so none was compared.", "Nearly all the compounds of Fr from which the hull is built are copies of like elements' compounds, so a missing competing phase is likelier than usual.", "Francium has no stable isotope, so this crystal is radioactive.", "The gap of a halide in r²SCAN is typically 25 to 35% too narrow, by our tests."], "caution": "Some of these results are doubtful; see the notes after them.", "structure": {"cell": {"a": 15.441, "b": 7.001, "c": 9.901, "beta": 132.22}, "sites": [["Fr", "8f", 0.1702, 0.029, 0.2443], ["Ta", "4e", 0, 0.55, 0.25], ["F", "4e", 0, 0.8374, 0.25], ["F", "8f", 0.0695, 0.3784, 0.9951], ["F", "8f", 0.094, 0.3235, 0.398], ["F", "8f", 0.147, 0.4015, 0.81]], "relaxed_in": "r²SCAN", "before_relaxation": {"source": "a guess, made by putting other elements into another crystal's structure, with its cell estimated from like compounds, by learned potentials and a fit to DFT's volumes", "space_group": "C2/c", "cell": {"a": 15.018, "b": 7.3, "c": 10.541, "beta": 131.28}, "sites": [["Fr", "8f", 0.1768, 0.0643, 0.2587], ["Ta", "4e", 0, 0.5951, 0.25], ["F", "4e", 0, 0.8733, 0.25], ["F", "8f", 0.0914, 0.3484, 0.9916], ["F", "8f", 0.1053, 0.3762, 0.3689], ["F", "8f", 0.1343, 0.349, 0.7614]]}}, "values": {"formation_energy_eV_per_atom": -3.411, "energy_above_hull_meV_per_atom": 0, "band_gap_eV": 6.12, "gap_is_direct": true, "least_direct_gap_eV": 6.12, "density_g_per_cm3": 6.37, "volume_Å3_per_atom": 19.82, "magnetic_order": "none", "formation_energy_with_spin_orbit_eV_per_atom": -3.409, "band_gap_with_spin_orbit_eV": 6.02, "least_direct_gap_with_spin_orbit_eV": 6.02, "dimensions_of_bonding": 3, "is_polar": false, "nearest_neighbours_Å": {"Ta–F": 1.95, "Fr–F": 2.98}, "neighbours": {"Fr": "12 F at 2.98 to 3.96 Å [1 more F at 4.09 Å]", "Ta": "7 F (4 at 1.95, 2 at 1.98 and 1 at 2.01 Å)", "F1": "1 Ta at 2.01 Å and 2 Fr at 2.98 Å", "F2": "1 Ta at 1.95 Å and 2 Fr at 3.05 and 3.16 Å", "F3": "1 Ta at 1.98 Å and 3 Fr (1 at 3.09, 1 at 3.22 and 1 at 3.72 Å)", "F4": "1 Ta at 1.95 Å and 3 Fr (1 at 3.15, 1 at 3.25 and 1 at 3.39 Å)"}, "lowest_mixture_of_other_formulas": [{"formula": "Fr3TaF8", "space_group": "P6_3mc", "share_of_atoms": 0.6, "formation_energy_eV_per_atom": -3.338, "structure_is_by_analogy": true}, {"formula": "FrTaF6", "space_group": "R-3", "share_of_atoms": 0.4, "formation_energy_eV_per_atom": -3.516, "structure_is_by_analogy": true}], "energy_above_that_mixture_meV_per_atom": -2}, "notes_on_the_results": {"notes": ["The crystal's relaxation moved far from the starting structure.", "Without a learned potential's first steps, DFT ends in a similar structure, which isn't clearly lower.", "No moments survive from a start with parallel spins.", "The band gap is direct, at the zone-boundary point k = (0.5, 0.5, 0). The valence bands are as high at a point near k = (0, 0.41, 0), to within 0.01 eV. Here k is in the reciprocal axes of the conventional cell."]}, "run_times": {"relaxation_and_ground_state": ["The learned potential PET-MAD, first guess at the structure, which DFT may not use (20 atoms): 15 s on 4 vCPUs (Intel Xeon).", "r²SCAN single point, 3 runs (20 atoms): from 28 s (18 k-points) to 1.8 min (24 k-points, spin-polarised) on 4 vCPUs (Intel Xeon), summing to 4.0 min.", "r²SCAN single point, 2 runs (20 atoms, 96 k-points): 13 to 19 s each on 16 vCPUs (Intel Xeon).", "r²SCAN relaxation, 5 runs (20 atoms): from 11 s (24 k-points, 2 steps) to 4.0 min (24 k-points, 22 steps) on 16 vCPUs (Intel Xeon), summing to 8.6 min.", "r²SCAN single point with band energies, 2 runs (20 atoms, 24 k-points): 24 s (bands at 53 k-points) and 32 s (bands at 74 k-points) on 16 vCPUs (Intel Xeon).", "r²SCAN+SOC single point with band energies (20 atoms, 18 k-points, bands at 13 k-points): 1.8 min on 16 vCPUs (Intel Xeon).", "Together these used 3.5 vCPU-hours."]}}